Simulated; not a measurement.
{"formula": "La3GaCrS7", "space_group": "P6_3", "property": "orbital make-up of the electronic states", "method": {"name": "r²SCAN, with Löwdin's projections of the states", "program": "our DFT code", "known_error": "In our tests on 61 crystals, our DFT code and VASP agreed within 0.05 eV on a centre and 1 point on a share nine times in ten, but another choice of orbitals often changes a share by 10 to 60% of itself, and typically moves a centre by 0.1 eV, or by 0.3 for an early metal's d and 0.7 for a metal's p."}, "notes": ["Our DFT code projects the states on free atoms' orbitals, made orthogonal by Löwdin's method, and our own script averages over energy, so counts and shares are approximate.", "A shell's centre is the mean energy of the middle 80% of its filled states, over all its element's atoms, and its marks are the means around their 10% and 90% points. Its count includes its share of the bonds, so a formally empty shell has one too.", "Energies are from the valence-band top, and states are counted down to −12 eV, or −17 for La 5d, Ga 4s, Ga 4p, Cr 3d and S 3p. A shell may have gaps between its marks, so its centre is a mean and needn't be a level. Weight in a distant band can pull a mark far out, and the centre too.", "The shares of the highest filled and the lowest empty state are means over any states that are degenerate with them. Those within 0.3 eV can differ, since a flatter band nearby can outweigh that state.", "The rest of the states lies in shells that aren't named, such as most elements' outer s, or in no orbital, as between the atoms. Most metals' empty p shells aren't projected on, so their neighbours' counts and shares take in part of that weight.", "The d shell of La is wide enough to take in part of the neighbours' states, so its weight in the filled states can be too high.", "The f shell of La is empty in the free atom, so its count is mixed in from other states, and its weight in the filled states depends much on the projection.", "r²SCAN puts the empty f levels of La too low, so their share of the lowest empty states can be too high.", "The remaining notes are on the crystal's structure and ground state.", "r²SCAN can choose the wrong magnetic order, or give one to a crystal that really has none."], "caution": "The crystal's structure or ground state is in some doubt; see the notes after the results.", "values": {"filled_shells": {"La 5d": {"electrons_per_atom": 1.7, "centre_eV": null, "lower_mark_eV": null, "upper_mark_eV": -2.5}, "La 4f": {"electrons_per_atom": 0.2, "centre_eV": -3.02, "lower_mark_eV": -4.6, "upper_mark_eV": -1.6}, "Ga 4s": {"electrons_per_atom": 0.9, "centre_eV": -9.09, "lower_mark_eV": -14.2, "upper_mark_eV": -6.2}, "Ga 4p": {"electrons_per_atom": 1.6, "centre_eV": null, "lower_mark_eV": null, "upper_mark_eV": -3.5}, "Cr 3d": {"electrons_per_atom": 4.8, "centre_eV": -2.49, "lower_mark_eV": -5.1, "upper_mark_eV": -0.5}, "S 3p": {"electrons_per_atom": 4.7, "centre_eV": -3.72, "lower_mark_eV": -5.5, "upper_mark_eV": -2.3}}, "shares_within_0.3_eV_of_the_valence_band_top_percent": {"Cr 3d": 58, "S 3p": 22, "La 5d": 12, "La 4f": 3, "the rest": 4}, "shares_within_0.3_eV_of_the_conduction_band_bottom_percent": {"Cr 3d": 52, "S 3p": 25, "La 5d": 11, "La 4f": 5, "the rest": 7}, "shares_of_the_highest_filled_state_percent": {"Cr 3d": 58, "S 3p": 25, "La 5d": 9, "La 4f": 4, "the rest": 4}, "shares_of_the_lowest_empty_state_percent": {"Cr 3d": 51, "S 3p": 23, "La 5d": 12, "La 4f": 4, "the rest": 8}}, "structure": {"cell": {"a": 10.251, "c": 6.046}, "sites": [["La", "6c", 0.1391, 0.3739, 0], ["Ga", "2b", "1/3", "2/3", 0.4188], ["Cr", "2a", 0, 0, 0.2884], ["S", "2b", "1/3", "2/3", 0.7878], ["S", "6c", 0.0858, 0.228, 0.539], ["S", "6c", 0.1, 0.5825, 0.2719]], "relaxed_in": "r²SCAN", "starting_structure": "a guess, made by putting other elements into another crystal's structure, and relaxing or resizing it with learned potentials"}, "ground_state": {"method": "r²SCAN", "program": "our DFT code", "energy_above_hull_meV_per_atom": 0, "magnetic_order": "antiferromagnetic"}, "notes_on_the_results": {"notes": ["Part of La 5d lies far down, among the s bands, which pull its lower mark down to −13.0 eV, and can pull its centre too, which comes out at −4.96 eV, so neither is given as a value.", "Part of Ga 4p lies far down, among the s bands, which pull its lower mark down to −13.2 eV, and can pull its centre too, which comes out at −7.34 eV, so neither is given as a value.", "The remaining notes are on the crystal's structure and ground state.", "In its magnetic order, a distortion shifts atoms by up to 0.01 Å, which is averaged out in the structure that is given.", "Without a U, the gap in r²SCAN of a compound with moments on an open d shell can be several times too narrow."]}, "run_times": {"this_property": ["Our DFT code, r²SCAN single point with density of states (48 atoms, 48 k-points, 245-point k-mesh for the density of states, spin-polarised): 9.6 min on 16 vCPUs (AMD EPYC)."]}}